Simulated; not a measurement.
{"material": "Fm-3m ScB₁₂(110) on R-3 ZnPtF₆(01-12)", "family": "metals on semiconductors and insulators", "design": {"substrate": "ZnPtF6", "film": "ScB12", "fit": 1}, "method": "One abrupt interface between two stoichiometric slabs in vacuum, at 0 K, with the film strained to the substrate. Indices are on the axes of each space group's standard setting. Each crystal was relaxed beforehand in r²SCAN+rVV10 in VASP. The learned potential PET-MAD ranked its faces and endings, and with D3 chose the arrangement, and but for magnetic metals and some other magnets set the film's thinning and inner displacements and each slab's far face, which DFT holds as they are. r²SCAN+rVV10 in our DFT code (PAW, 480 eV, dipole correction) relaxed up to 6 Å on each side of the interface, and the same atoms of each slab alone, for up to three pairs of endings. The values are those of the pair with the highest work of separation less the cost of its two cuts, which is the potential's less what the bare slabs gain in DFT. Band edges are those of the unstrained bulk crystals in HSE06, plus any spin–orbit shift from r²SCAN in VASP, lined up by the atoms' potentials in each slab's middle, and followed to the interface along any field there.", "check_against_measurements": {"summary": "The barriers were compared with published measurements on 249 pairs, whatever face was measured and with a pair's two barriers related by its measured gap, and were 0.45 eV off for electrons and 0.53 for holes (root mean square), with the largest misses on wide gaps. Their differences between two substrates under one metal beat predicting none, though for electrons only narrowly without the gaps of over 5 eV, but those between two metals on one substrate didn't: they were 0.44 eV off against 0.38, though 70% of those measured at 0.2 eV or more had the right sign. The works were compared with those of 62 pairs, mostly from liquid drops on ceramics or glass and then raised by 28% (the median by which the solid metals' calculated surface energies exceed their liquids' measured surface tensions), and were 0.76 J/m² too high on average, most of all on nitrides, SiC and diamond, and their differences were worse than predicting none (1.04 against 0.54 J/m²). The dipole is unchecked. Where two metals' barriers were calculated to differ by 0.65 eV or more, the measured difference was typically a third of that, so a ranking of metals is the calculation's, and may not hold in real contacts. The 25 electron barriers that were calculated at 0.6 eV or less, with 1.5 eV or more for holes, were 0.5 eV too low on average. About a fifth of the library was added after this comparison: most of its magnets, ordered alloys and semimetals, every crystal of over 24 atoms, and those with Pr, Nd or a noble gas. Eleven electron barriers with those metals, seven of them Cr's, were then 0.77 eV off, or 0.43 without Cr on BN, which was 2.2 eV too low. Three more were stopped unfinished.", "properties": {"electron barrier": {"bar": "missed, with an error in a change of substrate of 0.63 eV, against a bar of 0.40 and 1.31 for predicting no change", "least_change_taken_as_resolved": "0.65 eV"}, "hole barrier": {"bar": "missed, with an error in a change of substrate of 0.80 eV, against a bar of 0.40 and 1.71 for predicting no change", "least_change_taken_as_resolved": "0.8 eV"}}, "failed": {"a barrier's change between two metals on one substrate": "an error of 0.44 eV, against a bar of 0.40 and 0.38 for predicting no change", "work of separation": "an error in a change of 1.04 J/m², against a bar of 0.45 and 0.54 for predicting no change"}}, "known_limit": "Against measurements of liquid metals on crystals with a gap, this method's works of separation did worse than predicting no change. They are those of ideal, clean faces, and can be many times the measured ones, above all on diamond, SiC and nitrides. Our DFT code often warns that a k-mesh, which is shifted off Γ, lacks the crystal's symmetry. For 107 bulk crystals with that warning, the HSE06 gaps were within 0.1 eV of VASP's. Its effect on the slabs is untested.", "warnings": ["Nothing tests how far the two crystals would react in time, or whether this interface could be grown. Other faces, endings or oxygen contents can give very different values."], "caution": "Some of these results are doubtful; see the notes after them.", "substrate": {"formula": "ZnPtF6", "space_group": "R-3", "lattice_lengths_A": [4.885, 4.885, 13.763], "face": "(01-12)", "cells_in_the_ending": 1, "outer_planes_before_relaxing": "F, F₂ at 1.2 Å, ZnPt at 1.8 Å, F₂ at 2.4 Å (the cut goes through a plane of F₂, and leaves it partly filled, with F)", "on_the_relaxed_bare_face": "each element's outermost atom lies at a depth of 0.0 Å for F, 1.7 Å for Pt and 1.9 Å for Zn", "hse06_gap_eV": 4.27, "r2scan_rvv10_gap_without_spin_orbit_coupling_eV": 2.73, "spin_orbit_coupling_included": true, "bare_ionisation_energy_eV": 10.17, "bare_electron_affinity_eV": 5.9}, "film": {"formula": "ScB12", "space_group": "Fm-3m", "lattice_lengths_A": [7.398, 7.398, 7.398], "face": "(110)", "cells_in_the_ending": 1, "outer_planes_before_relaxing": "B₅, B₅ at 0.9 Å, ScB₂ at 1.8 Å, B₅ at 2.6 Å", "on_the_relaxed_bare_face": "each element's outermost atom lies at a depth of 0.0 Å for B and 1.5 Å for Sc", "note": "The lattice lengths are the unstrained crystal's, and the bare levels the strained film's.", "bare_work_function_eV": 5.36}, "fit": "2 cells of ScB₁₂(110) on 3 of ZnPtF₆(01-12), with [1-10] along [01-1-1], in 78.9 Å² and 224 atoms; the film is strained by +2.9% and −1.0% in the plane and +0.3% along its normal", "values": {"electron_barrier_eV": 1.82, "hole_barrier_eV": 2.44, "work_of_separation_J_per_m2": 2.58, "shortest_distance_across_A": 1.31, "interface_dipole_eV": -2.36}, "standard_errors": {}, "definitions": {"electron_barrier_eV": "The substrate's conduction edge less the Fermi level.", "hole_barrier_eV": "The Fermi level less the substrate's valence edge.", "work_of_separation_J_per_m2": "The energy to part the interface into two relaxed slabs, with the film still strained.", "shortest_distance_across_A": "The shortest distance between an atom of the substrate and one of the film.", "interface_dipole_eV": "How far joining raises the film's levels against the substrate's, from where a common vacuum level puts them."}, "search": ["the learned potential PET-MAD, with D3's dispersion, relaxed 32 placings of 2 pairs of endings, and has a work of separation of 2.97 J/m² for this one", "ZnPtF₆ ends, before relaxing and in one cell of its face, in F, F₂ at 1.2 Å, ZnPt at 1.8 Å, F₂ at 2.4 Å (the cut goes through a plane of F₂, and leaves it partly filled, with F)", "ScB₁₂ ends, before relaxing and in one cell of its face, in B₅, B₅ at 0.9 Å, ScB₂ at 1.8 Å, B₅ at 2.6 Å"], "other_endings": ["in the same DFT with ScB₁₂ ending in ScB₂, B₅ at 0.9 Å, B₅ at 1.7 Å, ScB₂ at 2.6 Å, which ranks 0.63 J/m² behind: electron barrier 1.12 eV, hole barrier 3.14 eV, dipole −2.90 eV and work of separation 1.91 J/m², with a bare work function of 4.12 eV for ScB₁₂ and B–F nearest across (its joined cell's furthest atom, of F, moved 1.79 Å; less sure, for a rearranged joined cell and the start of a reaction or of mixing)"], "bonding": "shortest distance across 1.31 Å (B–F, the film's atom first); contacts within 1.17 times their covalent radii and 0.7 Å of both atoms' shortest: B–F 6.3 per nm² at 1.31–1.40 Å, B–Pt 1.3 per nm² at 2.19 Å", "structure": {"cell_A": [[0.0, 5.385, 0.0], [-14.654, 0.0, 0.0], [0.0, 0.0, 43.2]], "symbols": "F F F Zn Pt F F F F F F Zn Pt F F F F F F Zn Pt F F F F F F Zn Pt F F F F F F Zn Pt F F F F F F Zn Pt F F F F F F Zn Pt F F F F F F Zn Pt F F F F F F Zn Pt F F F F F F Zn Pt F F F F F F Zn Pt F F F F F F Zn Pt F F F F F F Zn Pt F F F F F F Zn Pt F F F F F F Zn Pt F F F Sc B B B B B B B B B B B B Sc B B B B B B B B B B B B Sc B B B B B B B B B B B B Sc B B B B B B B B B B B B Sc B B B B B B B B B B B B Sc B B B B B B B B B B B B Sc B B B B B B B B B B B B Sc B B B B B B B B B B B B", "substrate_atoms": 120, "positions_from_the_learned_potential_A": [[-6.6, 4.91, 7.36], [-8.9, 0.3, 8.53], [-8.19, 3.0, 8.51], [-9.69, 1.94, 9.27], [-7.33, 4.66, 9.09], [-6.49, 0.95, 9.64], [-5.76, 3.64, 9.62], [-8.09, 4.38, 10.91], [-8.92, 1.69, 11.06], [-6.44, 2.42, 12.18], [-5.68, 5.15, 12.2], [-7.34, 4.13, 12.76], [-9.76, 1.43, 12.8], [-8.97, 3.12, 13.36], [-8.18, 0.46, 13.37], [-5.68, 1.19, 14.55], [-6.54, 3.89, 14.62], [-8.92, 4.62, 15.8], [-8.12, 1.96, 15.81], [-9.77, 0.95, 16.39], [-7.33, 3.65, 16.39], [-6.53, 5.33, 16.96], [-5.74, 2.68, 16.98], [-8.12, 3.4, 18.16], [-8.98, 0.72, 18.22], [-6.47, 1.45, 19.4], [-5.68, 4.18, 19.41], [-7.33, 3.18, 19.96], [-9.77, 0.48, 19.97], [-8.97, 2.19, 20.5], [-8.2, 4.85, 20.59], [-5.71, 0.15, 21.72], [-6.54, 3.13, 22.41], [-8.87, 3.88, 23.38], [-8.37, 1.15, 22.65], [-10.81, 4.16, 23.01], [-7.64, 2.42, 23.81], [-6.92, 3.96, 25.34], [-6.5, 0.89, 24.28], [-8.93, 1.49, 25.2], [-1.72, 4.91, 7.36], [-4.01, 0.3, 8.53], [-3.3, 3.0, 8.51], [-4.81, 1.94, 9.27], [-2.44, 4.66, 9.09], [-1.6, 0.95, 9.64], [-0.87, 3.64, 9.62], [-3.21, 4.38, 10.91], [-4.04, 1.69, 11.06], [-1.56, 2.42, 12.18], [-0.8, 5.15, 12.2], [-2.45, 4.13, 12.76], [-4.88, 1.43, 12.8], [-4.09, 3.12, 13.36], [-3.3, 0.46, 13.37], [-0.79, 1.19, 14.55], [-1.65, 3.89, 14.62], [-4.03, 4.62, 15.8], [-3.24, 1.96, 15.81], [-4.88, 0.95, 16.39], [-2.44, 3.65, 16.39], [-1.64, 5.33, 16.96], [-0.85, 2.68, 16.98], [-3.23, 3.4, 18.16], [-4.09, 0.72, 18.22], [-1.59, 1.45, 19.4], [-0.8, 4.18, 19.41], [-2.41, 3.17, 19.96], [-4.88, 0.47, 19.96], [-4.09, 2.2, 20.41], [-3.3, 4.88, 20.61], [-0.69, 0.15, 21.8], [-1.56, 2.94, 22.06], [-4.38, 4.1, 24.65], [-4.1, 1.86, 22.84], [-4.81, 0.16, 23.44], [-2.99, 3.39, 23.38], [-1.73, 4.76, 23.99], [-1.69, 1.47, 25.24], [-4.39, 1.51, 25.29], [-11.49, 4.91, 7.36], [-13.78, 0.3, 8.53], [-13.07, 3.0, 8.51], [-14.57, 1.94, 9.27], [-12.21, 4.66, 9.09], [-11.37, 0.95, 9.64], [-10.64, 3.64, 9.62], [-12.98, 4.38, 10.91], [-13.81, 1.69, 11.06], [-11.33, 2.42, 12.18], [-10.57, 5.15, 12.2], [-12.22, 4.13, 12.76], [-14.65, 1.43, 12.8], [-13.86, 3.12, 13.36], [-13.06, 0.46, 13.37], [-10.56, 1.19, 14.55], [-11.42, 3.89, 14.62], [-13.8, 4.62, 15.8], [-13.01, 1.96, 15.81], [-14.65, 0.95, 16.39], [-12.21, 3.65, 16.39], [-11.41, 5.33, 16.96], [-10.62, 2.68, 16.98], [-13.0, 3.4, 18.16], [-13.86, 0.72, 18.22], [-11.36, 1.45, 19.4], [-10.57, 4.18, 19.41], [-12.2, 3.14, 19.97], [-14.65, 0.46, 19.99], [-13.86, 2.13, 20.6], [-13.11, 4.85, 20.65], [-10.62, 0.26, 21.72], [-11.7, 2.92, 21.92], [-13.89, 2.49, 23.93], [-13.05, 5.19, 23.49], [-0.05, 4.11, 23.09], [-12.27, 1.42, 24.31], [-11.3, 3.09, 24.73], [-10.73, 0.21, 24.4], [-14.27, 4.46, 25.53], [-14.17, 0.33, 35.84], [-10.5, 2.19, 35.78], [-10.51, 3.81, 35.82], [-14.17, 3.52, 35.17], [-11.56, 5.04, 35.32], [-9.08, 1.32, 35.45], [-9.44, 5.04, 35.31], [-11.93, 1.32, 35.44], [-12.75, 4.05, 34.46], [-7.82, 2.2, 34.61], [-8.25, 4.04, 34.46], [-13.19, 2.2, 34.61], [-10.5, 0.92, 34.5], [-10.51, 3.21, 33.35], [-14.17, 4.88, 33.54], [-14.16, 1.25, 33.53], [-10.5, 0.72, 32.78], [-8.03, 2.27, 32.71], [-12.81, 4.06, 32.7], [-12.97, 2.27, 32.7], [-8.2, 4.06, 32.7], [-9.2, 1.41, 31.83], [-11.65, 5.0, 31.9], [-11.8, 1.41, 31.83], [-9.36, 5.0, 31.89], [-14.17, 3.31, 31.85], [-14.16, 0.47, 31.18], [-10.51, 2.4, 31.0], [-10.51, 4.16, 30.89], [-14.15, 3.05, 30.16], [-11.85, 5.17, 30.16], [-9.38, 1.57, 29.98], [-9.16, 5.16, 30.15], [-11.64, 1.58, 29.96], [-13.15, 4.3, 29.44], [-8.19, 2.54, 29.12], [-7.87, 4.29, 29.43], [-12.82, 2.56, 29.07], [-10.51, 0.47, 29.07], [-10.51, 3.23, 28.6], [-14.17, 5.14, 28.28], [-14.17, 1.53, 28.46], [-10.55, 1.08, 27.12], [-7.82, 2.4, 27.38], [-12.76, 4.14, 27.74], [-13.24, 2.43, 27.28], [-8.28, 4.15, 27.74], [-9.01, 1.51, 26.59], [-11.37, 5.02, 27.24], [-12.11, 1.43, 26.47], [-9.71, 5.02, 27.29], [-14.21, 3.92, 26.79], [-6.84, 0.33, 35.84], [-3.17, 2.19, 35.78], [-3.18, 3.81, 35.82], [-6.84, 3.52, 35.17], [-4.23, 5.04, 35.32], [-1.75, 1.32, 35.45], [-2.12, 5.04, 35.31], [-4.6, 1.32, 35.44], [-5.43, 4.05, 34.46], [-0.49, 2.2, 34.61], [-0.92, 4.04, 34.46], [-5.86, 2.2, 34.61], [-3.17, 0.92, 34.5], [-3.18, 3.21, 33.35], [-6.84, 4.88, 33.54], [-6.84, 1.25, 33.53], [-3.18, 0.72, 32.78], [-0.71, 2.27, 32.71], [-5.48, 4.06, 32.7], [-5.65, 2.27, 32.7], [-0.87, 4.06, 32.7], [-1.88, 1.41, 31.83], [-4.32, 5.0, 31.9], [-4.48, 1.41, 31.83], [-2.03, 5.0, 31.89], [-6.84, 3.31, 31.85], [-6.83, 0.48, 31.16], [-3.18, 2.4, 31.0], [-3.17, 4.16, 30.88], [-6.85, 3.08, 30.16], [-4.52, 5.15, 30.16], [-2.01, 1.59, 30.0], [-1.8, 5.18, 30.19], [-4.34, 1.56, 30.0], [-5.82, 4.28, 29.41], [-0.85, 2.58, 29.11], [-0.5, 4.3, 29.48], [-5.52, 2.52, 29.13], [-3.15, 0.48, 29.13], [-3.21, 3.17, 28.62], [-6.85, 5.12, 28.24], [-6.85, 1.5, 28.49], [-3.14, 1.04, 27.36], [-0.48, 2.46, 27.36], [-5.43, 4.15, 27.7], [-5.86, 2.4, 27.37], [-0.95, 4.13, 27.83], [-1.66, 1.56, 26.56], [-4.0, 4.99, 27.29], [-4.61, 1.52, 26.62], [-2.37, 4.98, 27.37], [-6.86, 3.79, 26.75]], "relaxed_positions_A": [[-6.6, 4.91, 7.36], [-8.9, 0.3, 8.53], [-8.19, 3.0, 8.51], [-9.69, 1.94, 9.27], [-7.33, 4.66, 9.09], [-6.49, 0.95, 9.64], [-5.76, 3.64, 9.62], [-8.09, 4.38, 10.91], [-8.92, 1.69, 11.06], [-6.44, 2.42, 12.18], [-5.68, 5.15, 12.2], [-7.34, 4.13, 12.76], [-9.76, 1.43, 12.8], [-8.97, 3.12, 13.36], [-8.18, 0.46, 13.37], [-5.68, 1.19, 14.55], [-6.54, 3.89, 14.62], [-8.92, 4.62, 15.8], [-8.12, 1.96, 15.81], [-9.77, 0.95, 16.39], [-7.33, 3.65, 16.39], [-6.53, 5.33, 16.96], [-5.74, 2.68, 16.98], [-8.12, 3.4, 18.16], [-8.98, 0.72, 18.22], [-6.47, 1.45, 19.4], [-5.68, 4.18, 19.41], [-7.28, 3.16, 20.15], [-9.78, 0.48, 19.96], [-9.04, 2.21, 20.44], [-8.24, 4.89, 20.59], [-5.79, 0.15, 21.65], [-6.58, 2.99, 21.9], [-8.87, 4.18, 23.51], [-8.86, 1.56, 22.85], [-10.72, 4.19, 23.04], [-7.76, 2.63, 23.94], [-6.9, 3.96, 25.43], [-6.64, 1.02, 24.25], [-8.71, 0.51, 25.5], [-1.72, 4.91, 7.36], [-4.01, 0.3, 8.53], [-3.3, 3.0, 8.51], [-4.81, 1.94, 9.27], [-2.44, 4.66, 9.09], [-1.6, 0.95, 9.64], [-0.87, 3.64, 9.62], [-3.21, 4.38, 10.91], [-4.04, 1.69, 11.06], [-1.56, 2.42, 12.18], [-0.8, 5.15, 12.2], [-2.45, 4.13, 12.76], [-4.88, 1.43, 12.8], [-4.09, 3.12, 13.36], [-3.3, 0.46, 13.37], [-0.79, 1.19, 14.55], [-1.65, 3.89, 14.62], [-4.03, 4.62, 15.8], [-3.24, 1.96, 15.81], [-4.88, 0.95, 16.39], [-2.44, 3.65, 16.39], [-1.64, 5.33, 16.96], [-0.85, 2.68, 16.98], [-3.23, 3.4, 18.16], [-4.09, 0.72, 18.22], [-1.59, 1.45, 19.4], [-0.8, 4.18, 19.41], [-2.43, 3.17, 19.99], [-4.9, 0.47, 19.95], [-4.1, 2.19, 20.42], [-3.31, 4.88, 20.57], [-0.69, 0.16, 21.76], [-1.53, 2.89, 22.0], [-4.49, 4.04, 24.43], [-3.94, 1.62, 22.84], [-5.1, 0.22, 23.44], [-3.02, 3.3, 23.28], [-1.84, 4.78, 23.82], [-1.89, 1.35, 25.28], [-4.52, 1.39, 25.32], [-11.49, 4.91, 7.36], [-13.78, 0.3, 8.53], [-13.07, 3.0, 8.51], [-14.57, 1.94, 9.27], [-12.21, 4.66, 9.09], [-11.37, 0.95, 9.64], [-10.64, 3.64, 9.62], [-12.98, 4.38, 10.91], [-13.81, 1.69, 11.06], [-11.33, 2.42, 12.18], [-10.57, 5.15, 12.2], [-12.22, 4.13, 12.76], [-14.65, 1.43, 12.8], [-13.86, 3.12, 13.36], [-13.06, 0.46, 13.37], [-10.56, 1.19, 14.55], [-11.42, 3.89, 14.62], [-13.8, 4.62, 15.8], [-13.01, 1.96, 15.81], [-14.65, 0.95, 16.39], [-12.21, 3.65, 16.39], [-11.41, 5.33, 16.96], [-10.62, 2.68, 16.98], [-13.0, 3.4, 18.16], [-13.86, 0.72, 18.22], [-11.36, 1.45, 19.4], [-10.57, 4.18, 19.41], [-12.16, 3.14, 20.02], [-14.65, 0.47, 19.98], [-13.85, 2.13, 20.58], [-13.12, 4.84, 20.61], [-10.7, 0.23, 21.68], [-11.72, 3.0, 21.97], [-14.02, 2.51, 23.89], [-13.19, 5.22, 23.57], [-0.14, 4.14, 23.09], [-12.37, 1.47, 24.33], [-11.4, 3.13, 24.73], [-10.83, 0.32, 24.42], [-14.49, 4.32, 25.58], [-14.33, 0.2, 35.92], [-10.66, 2.07, 35.86], [-10.67, 3.68, 35.9], [-14.33, 3.39, 35.25], [-11.72, 4.92, 35.39], [-9.24, 1.19, 35.53], [-9.61, 4.91, 35.39], [-12.09, 1.19, 35.52], [-12.92, 3.92, 34.53], [-7.98, 2.07, 34.69], [-8.41, 3.92, 34.53], [-13.35, 2.07, 34.69], [-10.66, 0.79, 34.58], [-10.67, 3.09, 33.42], [-14.33, 4.75, 33.62], [-14.33, 1.13, 33.6], [-10.67, 0.59, 32.85], [-8.2, 2.15, 32.78], [-12.97, 3.94, 32.78], [-13.14, 2.15, 32.78], [-8.36, 3.94, 32.78], [-9.37, 1.29, 31.91], [-11.81, 4.88, 31.97], [-11.97, 1.29, 31.91], [-9.52, 4.88, 31.97], [-14.33, 3.19, 31.92], [-14.32, 0.36, 31.25], [-10.67, 2.28, 31.06], [-10.67, 4.01, 30.96], [-14.32, 2.94, 30.23], [-12.01, 5.02, 30.22], [-9.53, 1.43, 30.04], [-9.33, 5.02, 30.21], [-11.82, 1.42, 30.03], [-13.3, 4.15, 29.49], [-8.35, 2.42, 29.14], [-8.04, 4.15, 29.49], [-13.01, 2.4, 29.14], [-10.67, 0.34, 29.15], [-10.71, 3.07, 28.64], [-14.35, 5.0, 28.31], [-14.34, 1.38, 28.47], [-10.71, 0.93, 27.16], [-8.0, 2.29, 27.37], [-12.95, 4.02, 27.78], [-13.4, 2.31, 27.33], [-8.46, 3.99, 27.8], [-9.03, 1.17, 26.6], [-11.56, 4.89, 27.29], [-12.21, 1.39, 26.52], [-9.91, 4.9, 27.43], [-14.4, 3.81, 26.84], [-7.01, 0.2, 35.92], [-3.34, 2.07, 35.86], [-3.35, 3.68, 35.9], [-7.0, 3.39, 35.25], [-4.4, 4.92, 35.39], [-1.92, 1.19, 35.53], [-2.28, 4.91, 35.39], [-4.76, 1.19, 35.52], [-5.59, 3.92, 34.53], [-0.66, 2.07, 34.69], [-1.09, 3.92, 34.53], [-6.02, 2.07, 34.69], [-3.34, 0.79, 34.58], [-3.34, 3.09, 33.42], [-7.0, 4.75, 33.62], [-7.0, 1.13, 33.6], [-3.34, 0.59, 32.85], [-0.87, 2.15, 32.78], [-5.64, 3.94, 32.78], [-5.81, 2.15, 32.78], [-1.03, 3.94, 32.78], [-2.04, 1.29, 31.91], [-4.48, 4.88, 31.97], [-4.64, 1.29, 31.91], [-2.2, 4.88, 31.97], [-7.0, 3.19, 31.92], [-6.98, 0.37, 31.22], [-3.35, 2.27, 31.06], [-3.34, 4.01, 30.97], [-7.02, 2.98, 30.23], [-4.67, 4.99, 30.21], [-2.16, 1.45, 30.07], [-1.98, 5.05, 30.25], [-4.53, 1.4, 30.08], [-5.96, 4.13, 29.46], [-1.02, 2.45, 29.16], [-0.67, 4.17, 29.54], [-5.73, 2.34, 29.22], [-3.31, 0.35, 29.2], [-3.42, 3.04, 28.66], [-7.03, 4.98, 28.26], [-7.02, 1.35, 28.46], [-3.28, 0.92, 27.44], [-0.65, 2.33, 27.39], [-5.6, 4.05, 27.75], [-5.99, 2.29, 27.41], [-1.14, 3.98, 27.89], [-1.85, 1.46, 26.58], [-4.18, 4.9, 27.33], [-4.74, 1.4, 26.65], [-2.54, 4.85, 27.45], [-7.0, 3.69, 26.8]], "largest_force_eV_per_A": 0.238}, "notes_on_the_results": {"warnings": ["ZnPtF₆'s bare levels, and so the dipole, are those of its partly filled plane, and may be far from a real surface's. So may the line-up, where the crystals hardly bond.", "ScB₁₂ has few states at its Fermi level, which its faces, strain or doping can therefore move, and it's calculated without spin–orbit coupling.", "The joined cell has rearranged, moving an atom of F in ZnPtF₆ by 2.4 Å, and another search could end elsewhere.", "The crystals have begun to react or mix, and the values include that. These atoms have lost at least half of their shortest bonds to their own crystal, and are bonded to the other: 1 F of ZnPtF₆ (from Zn to B) and 4 F of ZnPtF₆ (from Pt to B)."]}, "run_times": ["structure search with the learned potential PET-MAD and D3 (224 atoms): 924 s on 16 vCPUs (AMD EPYC).", "r²SCAN+rVV10 potentials and edges of a bulk crystal in our DFT code (8 atoms): 7 s on 16 vCPUs (AMD EPYC).", "HSE06 band edges of a bulk crystal in our DFT code (8 atoms): 16 s on 16 vCPUs (Intel Xeon).", "r²SCAN+rVV10 relaxation of a slab in our DFT code, 8 runs (104 to 224 atoms): 79 to 2,829 s each on 16 vCPUs (AMD EPYC, Intel Xeon).", "r²SCAN+rVV10 single point of a slab in our DFT code, 3 runs (120 to 224 atoms): 153 to 1,184 s each on 60 vCPUs (AMD EPYC, Intel Xeon).", "r²SCAN+rVV10 single point of a slab in our DFT code, 2 runs (104 atoms): 92 to 101 s each on 16 vCPUs (AMD EPYC)."]}